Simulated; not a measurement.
{"material": "P6₃/mmc Ta₃AlC₂(0001) on Fddd RuGa₂(001)", "family": "metals on semiconductors and insulators", "design": {"substrate": "RuGa2", "film": "Ta3AlC2", "fit": 1}, "method": "One abrupt interface between two stoichiometric slabs in vacuum, at 0 K, with the film strained to the substrate. Indices are on the axes of each space group's standard setting. Each crystal was relaxed beforehand in r²SCAN+rVV10 in VASP. The learned potential PET-MAD ranked its faces and endings, and with D3 chose the arrangement, and but for magnetic metals and some other magnets set the film's thinning and inner displacements and each slab's far face, which DFT holds as they are. r²SCAN+rVV10 in our DFT code (PAW, 480 eV, dipole correction) relaxed up to 6 Å on each side of the interface, and the same atoms of each slab alone, for up to three pairs of endings. The values are those of the pair with the highest work of separation less the cost of its two cuts, which is the potential's less what the bare slabs gain in DFT. Band edges are those of the unstrained bulk crystals in HSE06, plus any spin–orbit shift from r²SCAN in VASP, lined up by the atoms' potentials in each slab's middle, and followed to the interface along any field there.", "check_against_measurements": {"summary": "The barriers were compared with published measurements on 249 pairs, whatever face was measured and with a pair's two barriers related by its measured gap, and were 0.45 eV off for electrons and 0.53 for holes (root mean square), with the largest misses on wide gaps. Their differences between two substrates under one metal beat predicting none, though for electrons only narrowly without the gaps of over 5 eV, but those between two metals on one substrate didn't: they were 0.44 eV off against 0.38, though 70% of those measured at 0.2 eV or more had the right sign. The works were compared with those of 62 pairs, mostly from liquid drops on ceramics or glass and then raised by 28% (the median by which the solid metals' calculated surface energies exceed their liquids' measured surface tensions), and were 0.76 J/m² too high on average, most of all on nitrides, SiC and diamond, and their differences were worse than predicting none (1.04 against 0.54 J/m²). The dipole is unchecked. Where two metals' barriers were calculated to differ by 0.65 eV or more, the measured difference was typically a third of that, so a ranking of metals is the calculation's, and may not hold in real contacts. The 25 electron barriers that were calculated at 0.6 eV or less, with 1.5 eV or more for holes, were 0.5 eV too low on average. About a fifth of the library was added after this comparison: most of its magnets, ordered alloys and semimetals, every crystal of over 24 atoms, and those with Pr, Nd or a noble gas. Eleven electron barriers with those metals, seven of them Cr's, were then 0.77 eV off, or 0.43 without Cr on BN, which was 2.2 eV too low. Three more were stopped unfinished.", "properties": {"electron barrier": {"bar": "missed, with an error in a change of substrate of 0.63 eV, against a bar of 0.40 and 1.31 for predicting no change", "least_change_taken_as_resolved": "0.65 eV"}, "hole barrier": {"bar": "missed, with an error in a change of substrate of 0.80 eV, against a bar of 0.40 and 1.71 for predicting no change", "least_change_taken_as_resolved": "0.8 eV"}}, "failed": {"a barrier's change between two metals on one substrate": "an error of 0.44 eV, against a bar of 0.40 and 0.38 for predicting no change", "work of separation": "an error in a change of 1.04 J/m², against a bar of 0.45 and 0.54 for predicting no change"}}, "known_limit": "Against measurements of liquid metals on crystals with a gap, this method's works of separation did worse than predicting no change. They are those of ideal, clean faces, and can be many times the measured ones, above all on diamond, SiC and nitrides.", "warnings": ["Nothing tests how far the two crystals would react in time, or whether this interface could be grown. Other faces, endings or oxygen contents can give very different values."], "caution": "Some of these results are doubtful; see the notes after them.", "substrate": {"formula": "RuGa2", "space_group": "Fddd", "lattice_lengths_A": [4.714, 8.158, 8.668], "face": "(001)", "cells_in_the_ending": 1, "outer_planes_before_relaxing": "RuGa₂, RuGa₂ at 2.2 Å", "on_the_relaxed_bare_face": "each element's outermost atom lies at a depth of 0.0 Å for Ga and 0.2 Å for Ru", "hse06_gap_eV": 0.59, "r2scan_rvv10_gap_without_spin_orbit_coupling_eV": 0.28, "spin_orbit_coupling_included": true, "bare_ionisation_energy_eV": 4.25, "bare_electron_affinity_eV": 3.66}, "film": {"formula": "Ta3AlC2", "space_group": "P6_3/mmc", "lattice_lengths_A": [3.081, 3.081, 19.154], "face": "(0001)", "cells_in_the_ending": 1, "outer_planes_before_relaxing": "Ta, C at 1.3 Å, Ta at 2.6 Å", "on_the_relaxed_bare_face": "each element's outermost atom lies at a depth of 0.0 Å for Ta, 1.2 Å for C and 7.3 Å for Al", "note": "The lattice lengths are the unstrained crystal's, and the bare levels the strained film's.", "bare_work_function_eV": 5.09}, "fit": "7 cells of Ta₃AlC₂(0001) on 3 of RuGa₂(001), with [1-540] along [010], in 57.7 Å² and 183 atoms; the film is strained by +0.2% and +0.1% in the plane and +0.1% along its normal", "values": {"electron_barrier_eV": 0.68, "hole_barrier_eV": -0.09, "work_of_separation_J_per_m2": 4.73, "shortest_distance_across_A": 2.57, "interface_dipole_eV": 0.75}, "standard_errors": {"electron_barrier_eV": 0.09, "hole_barrier_eV": 0.09, "interface_dipole_eV": 0.09}, "definitions": {"electron_barrier_eV": "The substrate's conduction edge less the Fermi level.", "hole_barrier_eV": "The Fermi level less the substrate's valence edge.", "work_of_separation_J_per_m2": "The energy to part the interface into two relaxed slabs, with the film still strained.", "shortest_distance_across_A": "The shortest distance between an atom of the substrate and one of the film.", "interface_dipole_eV": "How far joining raises the film's levels against the substrate's, from where a common vacuum level puts them.", "standard_errors": "Rough allowances for tied endings, a field in a slab, charge in r²SCAN's bands or a semimetal's gap on the k-mesh. They aren't statistical, and leave out the method's own error."}, "search": ["the learned potential PET-MAD, with D3's dispersion, relaxed 32 placings of 2 pairs of endings, and has a work of separation of 4.92 J/m² for this one", "RuGa₂ ends, before relaxing and in one cell of its face, in RuGa₂, RuGa₂ at 2.2 Å", "Ta₃AlC₂ ends, before relaxing and in one cell of its face, in Ta, C at 1.3 Å, Ta at 2.6 Å"], "other_endings": [], "bonding": "shortest distance across 2.57 Å (Ta–Ga, the film's atom first); contacts within 1.17 times their covalent radii and 0.7 Å of both atoms' shortest: Ta–Ga 22.5 per nm² at 2.57–3.08 Å, Ta–Ru 10.4 per nm² at 2.61–3.11 Å", "structure": {"cell_A": [[7.063, 4.082, 0.0], [-7.07, 4.082, 0.0], [0.0, 0.0, 56.0]], "symbols": "Ru Ga Ga Ru Ga Ga Ru Ga Ga Ru Ga Ga Ru Ga Ga Ru Ga Ga Ru Ga Ga Ru Ga Ga Ru Ga Ga Ru Ga Ga Ru Ga Ga Ru Ga Ga Ru Ga Ga Ru Ga Ga Ru Ga Ga Ru Ga Ga Ru Ga Ga Ru Ga Ga Ru Ga Ga Ru Ga Ga Ru Ga Ga Ru Ga Ga Ru Ga Ga Ru Ga Ga Ru Ga Ga Ru Ga Ga Ru Ga Ga Ru Ga Ga Ru Ga Ga Ru Ga Ga Ru Ga Ga Ru Ga Ga Ru Ga Ga Al Ta C Ta C Ta Al Ta C Ta C Ta Al Ta C Ta C Ta Al Ta C Ta C Ta Al Ta C Ta C Ta Al Ta C Ta C Ta Al Ta C Ta C Ta Al Ta C Ta C Ta Al Ta C Ta C Ta Al Ta C Ta C Ta Al Ta C Ta C Ta Al Ta C Ta C Ta Al Ta C Ta C Ta Al Ta C Ta C Ta", "substrate_atoms": 99, "positions_from_the_learned_potential_A": [[-1.19, 6.12, 7.72], [1.21, 4.74, 7.5], [1.13, 7.5, 7.5], [-2.36, 4.08, 9.85], [-0.01, 5.42, 9.77], [-4.72, 2.75, 9.77], [-0.0, 4.08, 11.99], [0.02, 6.8, 11.96], [2.33, 5.44, 11.96], [1.17, 6.12, 14.13], [-3.55, 3.39, 14.13], [-1.16, 4.77, 14.13], [-1.18, 6.12, 16.29], [1.19, 4.77, 16.29], [1.15, 7.47, 16.29], [-2.36, 4.08, 18.46], [-0.02, 5.43, 18.46], [-4.7, 2.73, 18.46], [-0.0, 4.08, 20.63], [0.01, 6.81, 20.63], [2.33, 5.43, 20.63], [1.17, 6.12, 22.8], [-3.55, 3.39, 22.8], [-1.16, 4.77, 22.8], [-1.17, 6.14, 24.95], [1.18, 4.77, 24.96], [1.16, 7.47, 24.96], [-2.33, 4.13, 27.04], [-0.0, 5.44, 27.16], [-4.67, 2.76, 27.11], [0.0, 3.96, 29.27], [-0.06, 6.86, 29.43], [2.28, 5.54, 29.31], [1.17, 2.04, 7.72], [-3.5, 4.74, 7.5], [3.49, 3.42, 7.5], [-0.01, 8.16, 9.85], [-4.72, 5.42, 9.77], [4.7, 2.75, 9.77], [-4.72, 4.08, 11.99], [2.38, 2.72, 11.96], [-2.38, 5.44, 11.96], [3.53, 2.04, 14.13], [5.87, 3.39, 14.13], [1.19, 0.69, 14.13], [1.18, 2.04, 16.29], [-3.52, 4.77, 16.29], [3.51, 3.39, 16.29], [0.0, 0.0, 18.46], [2.34, 1.35, 18.46], [4.73, 2.73, 18.46], [-4.71, 4.08, 20.63], [2.37, 2.73, 20.63], [-2.38, 5.43, 20.63], [3.53, 2.04, 22.8], [5.87, 3.39, 22.8], [1.19, 0.69, 22.8], [1.17, 2.04, 24.94], [-3.53, 4.79, 24.94], [3.52, 3.38, 24.98], [0.0, 8.14, 27.15], [2.33, 1.41, 27.13], [-2.34, 6.75, 27.19], [-4.62, 4.12, 29.23], [2.36, 2.77, 29.41], [-2.24, 5.23, 29.38], [3.52, 6.12, 7.72], [5.92, 4.74, 7.5], [-1.22, 3.42, 7.5], [2.35, 4.08, 9.85], [4.7, 5.42, 9.77], [-0.01, 2.75, 9.77], [4.71, 4.08, 11.99], [-2.34, 2.72, 11.96], [-0.02, 1.36, 11.96], [-1.18, 2.04, 14.13], [1.16, 3.39, 14.13], [3.55, 4.77, 14.13], [-3.53, 2.04, 16.29], [-1.16, 0.69, 16.29], [-1.2, 3.39, 16.29], [2.35, 4.08, 18.46], [4.69, 5.43, 18.46], [0.02, 2.73, 18.46], [4.71, 4.08, 20.63], [-2.34, 2.73, 20.63], [-0.02, 1.35, 20.63], [-1.18, 2.04, 22.8], [1.16, 3.39, 22.8], [3.55, 4.77, 22.8], [3.52, 6.12, 24.94], [-1.12, 0.68, 24.93], [-1.19, 3.39, 24.94], [2.32, 4.07, 27.12], [4.65, 5.3, 27.01], [-0.0, 2.68, 27.11], [4.58, 4.16, 29.27], [-2.37, 2.67, 28.99], [-0.07, 1.26, 29.36], [1.01, 3.98, 48.5], [0.67, 2.22, 46.31], [-0.68, 3.39, 45.07], [1.01, 3.97, 43.76], [0.67, 2.22, 42.45], [-0.67, 3.39, 41.19], [1.01, 3.98, 38.97], [-0.68, 3.4, 36.74], [0.68, 2.22, 35.49], [0.98, 3.98, 34.19], [-0.7, 3.39, 32.85], [0.71, 2.27, 31.67], [-2.02, 4.56, 48.5], [-2.36, 2.81, 46.31], [-3.7, 3.97, 45.07], [-2.02, 4.56, 43.76], [-2.36, 2.81, 42.45], [-3.7, 3.97, 41.19], [-2.02, 4.56, 38.97], [-3.71, 3.98, 36.74], [-2.36, 2.81, 35.49], [-2.03, 4.56, 34.18], [-3.7, 3.96, 32.84], [-2.36, 2.83, 31.56], [-1.01, 1.64, 48.5], [5.72, 3.97, 46.31], [4.37, 5.14, 45.07], [-1.01, 1.64, 43.76], [5.72, 3.97, 42.45], [4.37, 5.14, 41.19], [-1.01, 1.64, 38.97], [4.37, 5.14, 36.74], [5.73, 3.98, 35.5], [-1.0, 1.65, 34.19], [4.38, 5.17, 32.86], [5.74, 3.99, 31.66], [-5.05, 5.14, 48.5], [-5.39, 3.39, 46.31], [0.34, 0.47, 45.07], [-5.05, 5.14, 43.76], [-5.39, 3.39, 42.45], [0.34, 0.48, 41.19], [-5.05, 5.14, 38.97], [0.34, 0.48, 36.74], [-5.39, 3.39, 35.5], [-5.03, 5.12, 34.19], [0.36, 0.49, 32.88], [-5.41, 3.36, 31.62], [3.03, 6.31, 48.5], [2.69, 4.56, 46.31], [1.34, 5.72, 45.07], [3.02, 6.31, 43.76], [2.69, 4.56, 42.45], [1.34, 5.72, 41.19], [3.02, 6.31, 38.97], [1.34, 5.73, 36.74], [2.68, 4.56, 35.49], [3.03, 6.31, 34.19], [1.34, 5.7, 32.88], [2.71, 4.49, 31.69], [4.04, 3.39, 48.5], [-3.37, 5.72, 46.31], [2.35, 2.81, 45.07], [4.04, 3.39, 43.76], [-3.37, 5.72, 42.45], [2.36, 2.81, 41.19], [4.04, 3.39, 38.97], [2.35, 2.81, 36.74], [-3.36, 5.73, 35.5], [4.05, 3.41, 34.2], [2.35, 2.81, 32.96], [-3.43, 5.75, 31.66], [-0.0, 6.89, 48.5], [-0.34, 5.14, 46.31], [-1.69, 6.31, 45.07], [-0.0, 6.89, 43.76], [-0.34, 5.14, 42.45], [-1.69, 6.31, 41.19], [-0.0, 6.89, 38.97], [-1.69, 6.31, 36.74], [-0.35, 5.15, 35.5], [0.0, 6.89, 34.18], [-1.71, 6.32, 32.87], [-0.36, 5.16, 31.63]], "relaxed_positions_A": [[-1.19, 6.12, 7.72], [1.21, 4.74, 7.5], [1.13, 7.5, 7.5], [-2.36, 4.08, 9.85], [-0.01, 5.42, 9.77], [-4.72, 2.75, 9.77], [-0.0, 4.08, 11.99], [0.02, 6.8, 11.96], [2.33, 5.44, 11.96], [1.17, 6.12, 14.13], [-3.55, 3.39, 14.13], [-1.16, 4.77, 14.13], [-1.18, 6.12, 16.29], [1.19, 4.77, 16.29], [1.15, 7.47, 16.29], [-2.36, 4.08, 18.46], [-0.02, 5.43, 18.46], [-4.7, 2.73, 18.46], [-0.0, 4.08, 20.63], [0.01, 6.81, 20.63], [2.33, 5.43, 20.63], [1.17, 6.12, 22.8], [-3.55, 3.39, 22.8], [-1.16, 4.77, 22.8], [-1.17, 6.13, 24.97], [1.19, 4.77, 24.97], [1.16, 7.47, 24.97], [-2.33, 4.15, 27.07], [0.02, 5.44, 27.18], [-4.67, 2.76, 27.13], [0.04, 3.97, 29.34], [-0.04, 6.86, 29.44], [2.32, 5.54, 29.34], [1.17, 2.04, 7.72], [-3.5, 4.74, 7.5], [3.49, 3.42, 7.5], [-0.01, 8.16, 9.85], [-4.72, 5.42, 9.77], [4.7, 2.75, 9.77], [-4.72, 4.08, 11.99], [2.38, 2.72, 11.96], [-2.38, 5.44, 11.96], [3.53, 2.04, 14.13], [5.87, 3.39, 14.13], [1.19, 0.69, 14.13], [1.18, 2.04, 16.29], [-3.52, 4.77, 16.29], [3.51, 3.39, 16.29], [0.0, 0.0, 18.46], [2.34, 1.35, 18.46], [4.73, 2.73, 18.46], [-4.71, 4.08, 20.63], [2.37, 2.73, 20.63], [-2.38, 5.43, 20.63], [3.53, 2.04, 22.8], [5.87, 3.39, 22.8], [1.19, 0.69, 22.8], [1.17, 2.04, 24.96], [-3.53, 4.78, 24.95], [3.53, 3.39, 24.98], [0.01, 8.14, 27.17], [2.35, 1.41, 27.15], [-2.33, 6.76, 27.2], [-4.62, 4.13, 29.3], [2.38, 2.76, 29.42], [-2.23, 5.24, 29.41], [3.52, 6.12, 7.72], [5.92, 4.74, 7.5], [-1.22, 3.42, 7.5], [2.35, 4.08, 9.85], [4.7, 5.42, 9.77], [-0.01, 2.75, 9.77], [4.71, 4.08, 11.99], [-2.34, 2.72, 11.96], [-0.02, 1.36, 11.96], [-1.18, 2.04, 14.13], [1.16, 3.39, 14.13], [3.55, 4.77, 14.13], [-3.53, 2.04, 16.29], [-1.16, 0.69, 16.29], [-1.2, 3.39, 16.29], [2.35, 4.08, 18.46], [4.69, 5.43, 18.46], [0.02, 2.73, 18.46], [4.71, 4.08, 20.63], [-2.34, 2.73, 20.63], [-0.02, 1.35, 20.63], [-1.18, 2.04, 22.8], [1.16, 3.39, 22.8], [3.55, 4.77, 22.8], [3.52, 6.13, 24.95], [-1.12, 0.68, 24.94], [-1.19, 3.39, 24.95], [2.32, 4.07, 27.15], [4.65, 5.31, 27.03], [0.01, 2.69, 27.13], [4.61, 4.15, 29.31], [-2.35, 2.69, 29.03], [-0.08, 1.26, 29.38], [0.99, 3.96, 48.57], [0.65, 2.2, 46.38], [-0.69, 3.37, 45.13], [0.99, 3.95, 43.83], [0.65, 2.2, 42.52], [-0.69, 3.37, 41.25], [0.99, 3.96, 39.03], [-0.7, 3.38, 36.81], [0.65, 2.2, 35.54], [0.98, 3.96, 34.25], [-0.71, 3.37, 32.91], [0.69, 2.23, 31.69], [-2.04, 4.54, 48.57], [-2.38, 2.79, 46.38], [-3.72, 3.95, 45.13], [-2.04, 4.54, 43.83], [-2.38, 2.79, 42.52], [-3.72, 3.95, 41.25], [-2.04, 4.54, 39.03], [-3.72, 3.96, 36.81], [-2.38, 2.79, 35.55], [-2.06, 4.54, 34.23], [-3.73, 3.94, 32.9], [-2.39, 2.79, 31.6], [-1.02, 1.62, 48.57], [5.7, 3.95, 46.38], [4.35, 5.12, 45.13], [-1.03, 1.62, 43.83], [5.7, 3.95, 42.52], [4.35, 5.12, 41.25], [-1.03, 1.62, 39.03], [4.35, 5.12, 36.81], [5.7, 3.96, 35.55], [-1.04, 1.62, 34.23], [4.35, 5.13, 32.92], [5.69, 3.97, 31.69], [-5.07, 5.12, 48.57], [-5.41, 3.37, 46.38], [0.32, 0.45, 45.13], [-5.07, 5.12, 43.83], [-5.4, 3.37, 42.52], [0.32, 0.46, 41.25], [-5.07, 5.12, 39.03], [0.32, 0.46, 36.81], [-5.41, 3.37, 35.55], [-5.08, 5.12, 34.24], [0.32, 0.46, 32.93], [-5.42, 3.36, 31.67], [3.01, 6.29, 48.57], [2.67, 4.54, 46.38], [1.32, 5.7, 45.13], [3.01, 6.29, 43.83], [2.67, 4.54, 42.52], [1.32, 5.7, 41.25], [3.01, 6.29, 39.03], [1.32, 5.71, 36.81], [2.67, 4.54, 35.55], [3.0, 6.29, 34.22], [1.3, 5.69, 32.91], [2.67, 4.48, 31.72], [4.02, 3.37, 48.57], [-3.39, 5.7, 46.38], [2.33, 2.79, 45.13], [4.02, 3.37, 43.83], [-3.39, 5.7, 42.52], [2.34, 2.79, 41.25], [4.02, 3.37, 39.03], [2.33, 2.79, 36.81], [-3.39, 5.7, 35.55], [4.01, 3.37, 34.24], [2.32, 2.79, 32.98], [-3.44, 5.73, 31.68], [-0.02, 6.87, 48.57], [-0.36, 5.12, 46.38], [-1.71, 6.29, 45.13], [-0.02, 6.87, 43.83], [-0.36, 5.12, 42.52], [-1.7, 6.29, 41.25], [-0.02, 6.87, 39.03], [-1.71, 6.29, 36.81], [-0.37, 5.13, 35.55], [-0.03, 6.87, 34.26], [-1.72, 6.3, 32.93], [-0.4, 5.12, 31.68]], "largest_force_eV_per_A": 0.072}, "notes_on_the_results": {"warnings": ["The slab of RuGa₂ carries a field, by which its levels are put 0.18 eV lower at the interface than in its middle. The values are less sure for that.", "Alone, the slab of RuGa₂ has states deep in its gap, as a face that isn't fully reconstructed does. Its bare levels, the dipole and the work may therefore be far from a real surface's, and so may the line-up where the crystals hardly bond.", "A negative barrier's size isn't reliable, since the edges were corrected after the charge had settled, and the k-mesh misses the band's extremum. It means that there is little or no barrier, and that the other is about the gap."]}, "run_times": ["structure search with the learned potential PET-MAD and D3 (183 atoms): 258 s on 16 vCPUs (AMD EPYC).", "r²SCAN+rVV10 potentials and edges of a bulk crystal in our DFT code (6 atoms): 5 s on 16 vCPUs (AMD EPYC).", "HSE06 band edges of a bulk crystal in our DFT code (6 atoms): 21 s on 16 vCPUs (AMD EPYC).", "r²SCAN+rVV10 relaxation of a slab in our DFT code, 3 runs (84 to 183 atoms): 165 to 636 s each on 16 vCPUs (Intel Xeon).", "r²SCAN+rVV10 single point of a slab in our DFT code (183 atoms): 434 s on 60 vCPUs (AMD EPYC).", "r²SCAN+rVV10 single point of a slab in our DFT code, 2 runs (84 to 99 atoms): 76 to 163 s each on 16 vCPUs (AMD EPYC, Intel Xeon)."]}